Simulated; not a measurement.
{"formula": "Mg3Ta6O11", "space_group": "P-3m1", "property": "lattice thermal conductivity", "of": {"temperature_K": 600}, "method": {"name": "the phonons' Boltzmann equation with three-phonon, four-phonon and isotope scattering, and wave-like tunnelling between branches, on forces from r²SCAN", "program": "The DFT code, phono3py 4.13 and FourPhonon 1.3, with our own scripts for the force constants", "known_error": "In our test of r²SCAN near 300 K on 44 crystals that are bonded in three dimensions, it lay typically 13% above single crystals' measured values and 50% above polycrystals', and one in ten was off by a factor of 2."}, "notes": ["The crystal is taken as perfectly ordered, and any mixing of its elements on one kind of site, as in a solid solution, would usually lower the conductivity, and greatly if their masses differ widely.", "The conductivity is a mean over directions, for the perfect lattice as it is at 0 K, whether or not that survives to this temperature.", "The force constants were fitted to the forces in 70 randomly displaced supercells, with Born charges found by perturbation theory with r²SCAN.", "The strongest bonds set the cubic forces' share, which says little of a loosely held atom.", "The carriers' medians are weighted by the heat that each mode carries, and that of the free path needn't be the product of the other two. These medians follow whichever modes still carry the heat, so more scattering can raise them.", "Branches are counted from the lowest at each wavevector.", "The phonons' mesh has 343 wavevectors, and a listed mode's share of the heat is that of all its equivalent wavevectors together. The modes nearest Γ also stand for the longer waves that the mesh misses, so their shares, and those of the lowest frequencies, depend on the mesh.", "Tunnelling between branches is in the conductivity, and is left out of the shares of the heat and of the medians.", "The grains' walls are taken to scatter every phonon. The values by axis within one grain have the bulk crystal's tunnelling.", "Wavevectors q are in the reciprocal axes of the conventional cell.", "The values leave out spin–orbit coupling.", "The remaining notes are on the crystal's structure and ground state.", "With spin–orbit coupling a gap in r²SCAN is usually too narrow, so it needn't be nearer the real one than the gap without."], "structure": {"cell": {"a": 6.043, "c": 7.466}, "sites": [["Mg", "1a", 0, 0, 0], ["Mg", "2d", "1/3", "2/3", 0.0744], ["Ta", "6i", 0.1532, 0.8468, 0.6519], ["O", "2d", "1/3", "2/3", 0.8091], ["O", "3f", 0.5, 0, 0.5], ["O", "6i", 0.1563, 0.8437, 0.1725]], "relaxed_in": "r²SCAN", "starting_structure": "a guess, made by putting other elements into another crystal's structure, and relaxing or resizing it with learned potentials"}, "values": {"conductivity_W_per_m_K": 7.5, "conductivity_by_axis_W_per_m_K": {"a": 8.1, "b": 8.1, "c": 6.2}, "isotopically_pure_conductivity_W_per_m_K": 7.5, "conductivity_in_100_nm_grains_W_per_m_K": 4.3, "conductivity_by_axis_within_one_100_nm_grain_W_per_m_K": {"a": 5.0, "b": 5.0, "c": 2.9}, "frequency_below_which_heat_is_carried_in_100_nm_grains_cm-1": {"50%": 74, "90%": 217}, "percent_of_heat_by_the_lowest_three_branches_in_100_nm_grains": 78, "lattice_thermal_diffusivity_mm2_per_s": 2.3, "isochoric_heat_capacity_MJ_per_m3_K": 3.27, "heat_carriers": {"median_free_path_nm": 59, "median_speed_km_per_s": 3.1, "median_lifetime_ps": 19, "percent_of_heat_capacity_that_carries_half_the_heat": 0.44}, "frequency_below_which_heat_is_carried_cm-1": {"50%": 57, "90%": 138}, "percent_of_heat_by_frequency_cm-1": {"0 to 50": 35, "50 to 75": 32, "75 to 100": 15, "100 to 125": 6, "125 to 150": 1, "150 to 175": 1, "175 to 200": 2, "200 to 225": 1, "225 to 250": 1, "over 250": 4}, "percent_of_heat_by_branch": {"1": 25, "2": 33, "3": 29, "4": 1, "5": 0, "6": 2, "7 to 60": 10}, "modes_that_carry_the_most_heat": [{"branch": 3, "at": "q = (1/7, 0, 0)", "equivalent_wavevectors": 6, "frequency_cm-1": 56, "speed_km_per_s": 5.9, "lifetime_ps": 23, "percent_of_heat": 7.0}, {"branch": 2, "at": "q = (0, 1/7, 1/7)", "equivalent_wavevectors": 6, "frequency_cm-1": 38, "speed_km_per_s": 3.4, "lifetime_ps": 65, "percent_of_heat": 5.1}, {"branch": 2, "at": "q = (1/7, 0, 0)", "equivalent_wavevectors": 6, "frequency_cm-1": 31, "speed_km_per_s": 3.3, "lifetime_ps": 51, "percent_of_heat": 4.8}, {"branch": 1, "at": "q = (1/7, 0, 0)", "equivalent_wavevectors": 6, "frequency_cm-1": 28, "speed_km_per_s": 3.1, "lifetime_ps": 57, "percent_of_heat": 4.8}, {"branch": 3, "at": "q = (0, 0, 1/7)", "equivalent_wavevectors": 2, "frequency_cm-1": 38, "speed_km_per_s": 5.8, "lifetime_ps": 65, "percent_of_heat": 4.3}, {"branch": 3, "at": "q = (1/7, 0, 1/7)", "equivalent_wavevectors": 6, "frequency_cm-1": 63, "speed_km_per_s": 5.2, "lifetime_ps": 20, "percent_of_heat": 3.8}, {"branch": 1, "at": "q = (0, 1/7, 1/7)", "equivalent_wavevectors": 6, "frequency_cm-1": 37, "speed_km_per_s": 3.2, "lifetime_ps": 54, "percent_of_heat": 3.8}, {"branch": 2, "at": "q = (1/7, 0, 1/7)", "equivalent_wavevectors": 6, "frequency_cm-1": 38, "speed_km_per_s": 3.4, "lifetime_ps": 40, "percent_of_heat": 3.2}], "heat_capacity_weighted_anharmonic_linewidth_percent_of_frequency": 2.1, "cubic_forces_at_classical_thermal_displacements_percent_of_harmonic": 17, "four_phonon_percent_of_heat_carrying_phonons_scattering": 4, "tunnelling_percent_of_conductivity": 5}, "ground_state": {"method": "r²SCAN", "program": "dft", "energy_above_hull_meV_per_atom": 6, "magnetic_order": "none"}, "notes_on_the_results": {"notes": ["The conductivity would be 4% higher without four-phonon scattering, and unchanged in the relaxation-time approximation.", "Our own correction for the longest sound waves, which phono3py's mesh samples poorly, gives 17% of the conductivity.", "Tunnelling isn't calculated again for the mean values without four-phonon scattering, with one isotope of each element and in grains, but is held at 0.37 W/(m K).", "By the fitted force constants, the lowest optical mode at Γ is 116 cm⁻¹, moving the atoms mostly perpendicular to c, with 97% of its kinetic energy on Ta; and the lowest mode of the waves that double the cell, at A, is 48 cm⁻¹, moving the atoms mostly perpendicular to c, with 89% of its kinetic energy on Ta and 10% on O.", "A separate calculation of its harmonic spectrum, by frozen waves, found no imaginary mode at its own wavevectors.", "The remaining notes are on the crystal's structure and ground state.", "At its size, the gap in r²SCAN is typically 20 to 40% too narrow, by our tests, and can be under half the real one."]}, "run_times": {"this_property": ["Drawing of randomly displaced supercells: 2 s on 4 vCPUs (AMD EPYC).", "r²SCAN single point, 74 runs: from 10 s (60 atoms, 2×2×2 k-mesh) to 49 s (100 atoms, 18 k-points) on 16 vCPUs (AMD EPYC), summing to 27 min.", "r²SCAN DFPT permittivity and Born charges with their ground state (20 atoms, 5×5×5 k-mesh, further k-points of its own for the field's response): 20 s on 16 vCPUs (AMD EPYC).", "phono3py and FourPhonon, phonon Boltzmann transport with three-phonon scattering and randomly sampled four-phonon processes, after a fit of force constants to given forces (20 atoms, 343 three-phonon q-points): 2.9 min on 16 vCPUs (Intel Xeon).", "Together these used 8.1 vCPU-hours."]}}